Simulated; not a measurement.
{"formula": "Zr5Si3Bi", "space_group": "P6_3/mcm", "property": "Bader charges", "method": {"name": "r²SCAN, with Bader's analysis of the density", "program": "our DFT code", "known_error": "In our tests on over 100 crystals, our DFT code's and VASP's mean charges of an element differed by 0.01 e in the median, and by about 0.3 e at most, in perchlorates, where our DFT code's match a calculation with all the electrons."}, "notes": ["Sites are numbered by element in the order of the structure's list, and are given only where an element's atoms differ by 0.05 e or more.", "A Bader charge is not an oxidation state: in a salt it's usually smaller, and in an alloy it also counts how the atoms share the space.", "Our own script averages the atoms' charges, and gives any maximum of the density on a bond between two like atoms of a non-metal or metalloid to those atoms.", "Electrons between the atoms, as in an electride, count as an atom's unless the density has a maximum there.", "The values leave out spin–orbit coupling."], "caution": "The crystal's structure or ground state is in some doubt; see the notes after the results.", "values": {"mean_charges_e": {"Zr": 1.19, "Si": -1.7, "Bi": -0.87}, "charges_of_unlike_sites_e": {"Zr1": 1.04, "Zr2": 1.3}, "mean_basin_volumes_Å3": {"Zr": 16.0, "Si": 24.8, "Bi": 24.9}}, "structure": {"cell": {"a": 8.42, "c": 5.848}, "sites": [["Zr", "4d", "1/3", "2/3", 0], ["Zr", "6g", 0.2949, 0, 0.25], ["Si", "6g", 0.6132, 0, 0.25], ["Bi", "2b", 0, 0, 0]], "relaxed_in": "r²SCAN", "starting_structure": "a guess, made by putting other elements into a known structure and scaling its cell"}, "ground_state": {"method": "r²SCAN", "program": "our DFT code", "energy_above_hull_meV_per_atom": 254, "magnetic_order": "none"}, "notes_on_the_results": {"notes": ["The remaining notes are on the crystal's structure and ground state.", "The crystal's relaxation moved far from the starting structure."]}, "run_times": {"this_property": ["Our DFT code, r²SCAN single point with Bader charges (18 atoms, 324 k-points): 19 s on 16 vCPUs (AMD EPYC)."]}}